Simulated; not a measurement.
{"formula": "La2Mo3O12", "space_group": "P-42_1m", "property": "Raman spectrum", "method": {"name": "harmonic modes at Γ, from force constants, Born charges and Raman tensors by perturbation theory in r²SCAN, with Placzek's formula for a powder's areas at 532 nm and 300 K, off resonance", "program": "The DFT code, with our own scripts for the modes, their symmetries and their areas", "known_error": "In our tests on 40 insulators, half of 110 measured Raman lines were met within 1.4%, and nine in ten within 7%; the line of largest area was the one that is measured strongest in 8 of 10 crystals (whose spectra we took from memory), and no efficiency was set against a measured one."}, "notes": ["Strongest means of largest area. Widths aren't calculated, and a narrow line may stand taller.", "Only a few kinds of bond are examined in naming a mode's motion, so it may also stretch others.", "Stability away from Γ wasn't calculated.", "The remaining notes are on the crystal's structure and ground state.", "In a wide-gap oxide of Ti, V, Nb, Ta, Mo or W, the gap in r²SCAN is typically 0 to 15% below the measured edge of absorption, by our tests."], "values": {"lines_allowed_by_symmetry": 64, "strongest_line_cm-1": 963, "strongest_line_percent_of_area": 19, "strongest_line_efficiency_1e-9_per_cm_per_sr": 170, "total_efficiency_1e-9_per_cm_per_sr": 880, "lines": [{"frequency_cm-1": 35, "symmetry": "E", "area_percent_of_strongest": null, "kinetic_energy_and_motion": "O 70%, La 15%, Mo 15%; turns MoO₄ groups"}, {"frequency_cm-1": 43, "symmetry": "E", "area_percent_of_strongest": null, "kinetic_energy_and_motion": "La 42%, Mo 31%, O 27%"}, {"frequency_cm-1": 43, "symmetry": "B1", "area_percent_of_strongest": null, "kinetic_energy_and_motion": "La 51%, Mo 25%, O 24%"}, {"frequency_cm-1": 79, "symmetry": "B1", "area_percent_of_strongest": 3, "kinetic_energy_and_motion": "O 69%, Mo 31%; shifts MoO₄ groups"}, {"frequency_cm-1": 79, "symmetry": "E", "area_percent_of_strongest": 7, "kinetic_energy_and_motion": "O 50%, Mo 46%; shifts MoO₄ groups"}, {"frequency_cm-1": 81, "symmetry": "B2", "area_percent_of_strongest": "<1", "kinetic_energy_and_motion": "O 67%, Mo 27%"}, {"frequency_cm-1": 83, "symmetry": "E", "area_percent_of_strongest": "<1", "kinetic_energy_and_motion": "O 40%, Mo 38%, La 23%; shifts MoO₄ groups"}, {"frequency_cm-1": 88, "symmetry": "A1", "area_percent_of_strongest": 1, "kinetic_energy_and_motion": "La 39%, Mo 35%, O 25%; shifts MoO₄ groups"}, {"frequency_cm-1": 103, "symmetry": "E", "area_percent_of_strongest": 3, "kinetic_energy_and_motion": "O 53%, Mo 44%; shifts MoO₄ groups"}, {"frequency_cm-1": 103, "symmetry": "B1", "area_percent_of_strongest": 5, "kinetic_energy_and_motion": "O 77%, Mo 18%; turns MoO₄ groups"}, {"frequency_cm-1": 110, "symmetry": "B2", "area_percent_of_strongest": "<1", "kinetic_energy_and_motion": "La 62%, O 29%"}, {"frequency_cm-1": 113, "symmetry": "E", "area_percent_of_strongest": 4, "kinetic_energy_and_motion": "O 73%, La 17%; turns MoO₄ groups"}, {"frequency_cm-1": 116, "symmetry": "A1", "area_percent_of_strongest": 2, "kinetic_energy_and_motion": "Mo 55%, O 37%; shifts MoO₄ groups"}, {"frequency_cm-1": 123, "symmetry": "E", "area_percent_of_strongest": "<1", "kinetic_energy_and_motion": "O 68%, La 21%; turns MoO₄ groups"}, {"frequency_cm-1": 130, "symmetry": "E", "area_percent_of_strongest": "<1", "kinetic_energy_and_motion": "O 55%, La 24%, Mo 21%"}, {"frequency_cm-1": 137, "symmetry": "A1", "area_percent_of_strongest": 4, "kinetic_energy_and_motion": "La 48%, O 47%"}, {"frequency_cm-1": 141, "symmetry": "E", "area_percent_of_strongest": 4, "kinetic_energy_and_motion": "O 68%, La 21%; turns MoO₄ groups"}, {"frequency_cm-1": 146, "symmetry": "B2", "area_percent_of_strongest": 3, "kinetic_energy_and_motion": "Mo 51%, O 30%, La 19%; shifts MoO₄ groups"}, {"frequency_cm-1": 148, "symmetry": "A1", "area_percent_of_strongest": 1, "kinetic_energy_and_motion": "La 50%, O 33%, Mo 17%"}, {"frequency_cm-1": 152, "symmetry": "B1", "area_percent_of_strongest": "<1", "kinetic_energy_and_motion": "O 61%, Mo 30%"}, {"frequency_cm-1": 166, "symmetry": "E", "area_percent_of_strongest": 6, "kinetic_energy_and_motion": "O 49%, La 38%"}, {"frequency_cm-1": 169, "symmetry": "B2", "area_percent_of_strongest": 1, "kinetic_energy_and_motion": "La 39%, O 33%, Mo 27%"}, {"frequency_cm-1": 172, "symmetry": "A1", "area_percent_of_strongest": 6, "kinetic_energy_and_motion": "O 65%, La 28%; turns MoO₄ groups"}, {"frequency_cm-1": 179, "symmetry": "E", "area_percent_of_strongest": 8, "kinetic_energy_and_motion": "O 53%, La 38%"}, {"frequency_cm-1": 181, "symmetry": "B2", "area_percent_of_strongest": 3, "kinetic_energy_and_motion": "Mo 36%, La 35%, O 29%; shifts MoO₄ groups"}, {"frequency_cm-1": 184, "symmetry": "B1", "area_percent_of_strongest": "<1", "kinetic_energy_and_motion": "O 49%, La 33%, Mo 18%; stretches La–O"}, {"frequency_cm-1": 198, "symmetry": "E", "area_percent_of_strongest": 4, "kinetic_energy_and_motion": "O 72%; turns MoO₄ groups"}, {"frequency_cm-1": 199, "symmetry": "A1", "area_percent_of_strongest": "<1", "kinetic_energy_and_motion": "O 76%, La 18%; turns MoO₄ groups"}, {"frequency_cm-1": 281, "symmetry": "E", "area_percent_of_strongest": 5, "kinetic_energy_and_motion": "O 90%; bends MoO₄ groups"}, {"frequency_cm-1": 284, "symmetry": "B1", "area_percent_of_strongest": 2, "kinetic_energy_and_motion": "O 86%; bends MoO₄ groups"}, {"frequency_cm-1": 294, "symmetry": "E", "area_percent_of_strongest": "<1", "kinetic_energy_and_motion": "O 87%; bends MoO₄ groups"}, {"frequency_cm-1": 295, "symmetry": "A1", "area_percent_of_strongest": "<1", "kinetic_energy_and_motion": "O 95%; bends MoO₄ groups"}, {"frequency_cm-1": 299, "symmetry": "B1", "area_percent_of_strongest": 1, "kinetic_energy_and_motion": "O 89%; bends MoO₄ groups"}, {"frequency_cm-1": 309, "symmetry": "B2", "area_percent_of_strongest": 3, "kinetic_energy_and_motion": "O 83%, Mo 17%; bends MoO₄ groups"}, {"frequency_cm-1": 309, "symmetry": "E", "area_percent_of_strongest": 1, "kinetic_energy_and_motion": "O 79%, Mo 21%; bends MoO₄ groups"}, {"frequency_cm-1": 315, "symmetry": "A1", "area_percent_of_strongest": 19, "kinetic_energy_and_motion": "O 88%; bends MoO₄ groups"}, {"frequency_cm-1": 318, "symmetry": "B2", "area_percent_of_strongest": 7, "kinetic_energy_and_motion": "O 96%; bends MoO₄ groups"}, {"frequency_cm-1": 318, "symmetry": "B1", "area_percent_of_strongest": 9, "kinetic_energy_and_motion": "O 97%; bends MoO₄ groups"}, {"frequency_cm-1": 318, "symmetry": "E", "area_percent_of_strongest": 33, "kinetic_energy_and_motion": "O 93%; bends MoO₄ groups"}, {"frequency_cm-1": 324, "symmetry": "B2", "area_percent_of_strongest": "<1", "kinetic_energy_and_motion": "O 90%; bends MoO₄ groups"}, {"frequency_cm-1": 336, "symmetry": "E", "area_percent_of_strongest": 26, "kinetic_energy_and_motion": "O 84%, Mo 15%; bends MoO₄ groups"}, {"frequency_cm-1": 340, "symmetry": "A1", "area_percent_of_strongest": 11, "kinetic_energy_and_motion": "O 85%; bends MoO₄ groups"}, {"frequency_cm-1": 341, "symmetry": "E", "area_percent_of_strongest": "<1", "kinetic_energy_and_motion": "O 85%; bends MoO₄ groups"}, {"frequency_cm-1": 343, "symmetry": "B2", "area_percent_of_strongest": 6, "kinetic_energy_and_motion": "O 94%; bends MoO₄ groups"}, {"frequency_cm-1": 350, "symmetry": "B2", "area_percent_of_strongest": 3, "kinetic_energy_and_motion": "O 82%, Mo 18%; bends MoO₄ groups"}, {"frequency_cm-1": 351, "symmetry": "A1", "area_percent_of_strongest": 4, "kinetic_energy_and_motion": "O 91%; bends MoO₄ groups"}, {"frequency_cm-1": 358, "symmetry": "B1", "area_percent_of_strongest": 54, "kinetic_energy_and_motion": "O 93%; bends MoO₄ groups"}, {"frequency_cm-1": 387, "symmetry": "E", "area_percent_of_strongest": 4, "kinetic_energy_and_motion": "O 85%; bends MoO₄ groups"}, {"frequency_cm-1": 746, "symmetry": "E", "area_percent_of_strongest": 16, "kinetic_energy_and_motion": "O 77%, Mo 22%; stretches Mo–O antisymmetrically"}, {"frequency_cm-1": 793, "symmetry": "A1", "area_percent_of_strongest": 12, "kinetic_energy_and_motion": "O 80%, Mo 20%; stretches Mo–O antisymmetrically"}, {"frequency_cm-1": 797, "symmetry": "B1", "area_percent_of_strongest": "<1", "kinetic_energy_and_motion": "O 78%, Mo 22%; stretches Mo–O antisymmetrically"}, {"frequency_cm-1": 801, "symmetry": "B2", "area_percent_of_strongest": 2, "kinetic_energy_and_motion": "O 79%, Mo 21%; stretches Mo–O antisymmetrically"}, {"frequency_cm-1": 809, "symmetry": "E", "area_percent_of_strongest": 38, "kinetic_energy_and_motion": "O 78%, Mo 22%; stretches Mo–O antisymmetrically"}, {"frequency_cm-1": 829, "symmetry": "E", "area_percent_of_strongest": 7, "kinetic_energy_and_motion": "O 78%, Mo 21%; stretches Mo–O antisymmetrically"}, {"frequency_cm-1": 833, "symmetry": "B2", "area_percent_of_strongest": 4, "kinetic_energy_and_motion": "O 79%, Mo 21%; stretches Mo–O antisymmetrically"}, {"frequency_cm-1": 834, "symmetry": "E", "area_percent_of_strongest": 3, "kinetic_energy_and_motion": "O 78%, Mo 22%; stretches Mo–O antisymmetrically"}, {"frequency_cm-1": 844, "symmetry": "A1", "area_percent_of_strongest": 30, "kinetic_energy_and_motion": "O 78%, Mo 22%; stretches Mo–O antisymmetrically"}, {"frequency_cm-1": 844, "symmetry": "B1", "area_percent_of_strongest": 32, "kinetic_energy_and_motion": "O 78%, Mo 22%; stretches Mo–O antisymmetrically"}, {"frequency_cm-1": 916, "symmetry": "E", "area_percent_of_strongest": 2, "kinetic_energy_and_motion": "O 84%, Mo 16%; stretches Mo–O antisymmetrically"}, {"frequency_cm-1": 948, "symmetry": "B2", "area_percent_of_strongest": "<1", "kinetic_energy_and_motion": "O 99%; stretches Mo–O symmetrically"}, {"frequency_cm-1": 951, "symmetry": "E", "area_percent_of_strongest": 1, "kinetic_energy_and_motion": "O 98%; stretches Mo–O symmetrically"}, {"frequency_cm-1": 953, "symmetry": "A1", "area_percent_of_strongest": 19, "kinetic_energy_and_motion": "O 99%; stretches Mo–O symmetrically"}, {"frequency_cm-1": 963, "symmetry": "A1", "area_percent_of_strongest": 100, "kinetic_energy_and_motion": "O 100%; stretches Mo–O symmetrically"}, {"frequency_cm-1": 976, "symmetry": "B2", "area_percent_of_strongest": 2, "kinetic_energy_and_motion": "O 84%, Mo 16%; stretches Mo–O antisymmetrically"}], "optical_modes_by_where_symmetry_allows_them": {"Raman": "14A1 + 11B1", "Raman and infrared": "14B2 + 25E", "neither Raman nor infrared": "10A2"}, "mean_electronic_permittivity": 3.17}, "structure": {"cell": {"a": 7.67, "c": 10.978}, "sites": [["La", "4e", 0.1911, 0.6911, 0.262], ["Mo", "2a", 0, 0, 0], ["Mo", "4e", 0.2101, 0.7101, 0.6447], ["O", "4e", 0.1984, 0.6984, 0.4854], ["O", "4e", 0.3701, 0.8701, 0.6887], ["O", "8f", 0.0065, 0.7739, 0.7025], ["O", "8f", 0.0419, 0.8174, 0.0931]], "relaxed_in": "r²SCAN", "starting_structure": "a guess, made by putting other elements into another crystal's structure, and relaxing or resizing it with learned potentials"}, "ground_state": {"method": "r²SCAN", "program": "dft", "energy_above_hull_meV_per_atom": 16, "magnetic_order": "none"}, "notes_on_the_results": {"notes": ["Its lines under 50 cm⁻¹ aren't counted among the strongest, in the shares or in the efficiencies. They lie close to the laser's own line, and their areas go nearly as the inverse square of an unsure frequency. As calculated, and in percent of the strongest line above 50 cm⁻¹, those areas are under 1 at 35, 1 at 43 and 5 at 43 cm⁻¹.", "In the vibration at 963 cm⁻¹, with the largest move of an atom taken as 0.1 Å, the first-order changes of length include +0.03 to +0.10 Å for Mo–O (1.75 to 1.80 Å long, and changing most at 1.76) and −0.09 to −0.02 Å for La–O (2.38 to 2.56 Å long, and changing most at 2.38).", "For the three strongest lines above 50 cm⁻¹, the sites with at least 15% of the kinetic energy are: O4 (71%) in the A1 line at 963 cm⁻¹; O2 (69%) and O3 (21%) in the B1 line at 358 cm⁻¹; O4 (74%) and Mo1 (21%) in the E line at 809 cm⁻¹. An element's sites are numbered in the structure's order.", "Polar modes are given at their transverse frequencies, with only the Raman area that is scattered within about 15 cm⁻¹ of those. Their longitudinal and oblique waves scatter at other frequencies, up to 987 cm⁻¹, and are left out of the lines, the total and the shares.", "The remaining notes are on the crystal's structure and ground state.", "The crystal lies 16 meV per atom above another structure of this formula, in space group C2/c."]}, "run_times": {"this_property": ["r²SCAN DFPT Γ-point phonons, permittivity and Born charges with their ground state (34 atoms, 3×3×3 k-mesh, further k-points of its own for the field's response): 6.5 min on 16 vCPUs (AMD EPYC).", "r²SCAN DFPT Raman tensors and χ⁽²⁾ with their ground state (34 atoms, 2×2×2 k-mesh, 18-point k-mesh for the density and further k-points of its own for the field's response): 2.2 min on 16 vCPUs (AMD EPYC).", "Together these used 2.3 vCPU-hours."]}}